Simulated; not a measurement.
{"material": "I4₁/a CaMoO₄(001) on P2₁ HfZrO₄(001) [ferroelectric hafnia (100)]", "family": "junctions of semiconductors and insulators", "design": {"substrate": "HfZrO4 P2_1", "film": "CaMoO4", "fit": 1}, "method": "One abrupt interface between two stoichiometric slabs in vacuum, at 0 K, with the film strained to the substrate. Indices are on the axes of each space group's standard setting. Each crystal was relaxed beforehand in r²SCAN+rVV10 in VASP. The learned potential PET-MAD ranked its faces and endings, and with D3 chose the arrangement, and but for magnetic metals and some other magnets set the film's thinning and inner displacements and each slab's far face, which DFT holds as they are. r²SCAN+rVV10 in our DFT code (PAW, 480 eV, dipole correction) relaxed up to 6 Å on each side of the interface, and the same atoms of each slab alone, for up to three pairs of endings. The values are those of the pair with the highest work of separation less the cost of its two cuts, which is the potential's less what the bare slabs gain in DFT. Band edges are those of the unstrained bulk crystals in HSE06, plus any spin–orbit shift from r²SCAN in VASP, lined up by the atoms' potentials in each slab's middle, and followed to the interface along any field there.", "check_against_measurements": {"summary": "The valence offsets were compared with published measurements on 103 pairs, whatever face was measured, and the conduction offsets on 40, many of them derived from measured gaps. They were 0.91 and 0.93 eV off (root mean square). Half of the valence offsets were within 0.38 eV, but 19 missed by over 1 eV, and the worst by 3.9 eV. Sorted afterwards, those with a face that is said to be made neutral by a partly filled plane, or with a warning of a field, did no better than predicting no change, and those with a gap of over 6 eV were about 1.2 eV off. The work and the dipole are unchecked. About a fifth of the library was added after this comparison: most of its magnets, ordered alloys and semimetals, every crystal of over 24 atoms, and those with Pr, Nd or a noble gas.", "properties": {"valence offset": {"bar": "missed, with a mean error in a change of 0.92 eV, against a bar of 0.35 and 1.76 for predicting no change", "least_change_taken_as_resolved": "0.95 eV"}, "conduction offset": {"bar": "missed, with a mean error in a change of 0.70 eV, against a bar of 0.35 and 1.42 for predicting no change", "least_change_taken_as_resolved": "0.95 eV"}}}, "known_limit": "Our DFT code often warns that a k-mesh, which is shifted off Γ, lacks the crystal's symmetry. For 107 bulk crystals with that warning, the HSE06 gaps were within 0.1 eV of VASP's. Its effect on the slabs is untested.", "warnings": ["Under this face, HfZrO₄'s ordered cell has planes with unlike shares of Hf and Zr, where a random alloy's are alike. So its bare levels and the values belong to this ordering and ending, and needn't be the alloy's.", "HfZrO₄ is a small ordered cell, which stands for a crystal whose mixed atoms are usually disordered. Its gap and band edges may differ from a random one's by a few tenths of an eV.", "Nothing tests how far the two crystals would react in time, or whether this interface could be grown. Other faces, endings or oxygen contents can give very different values."], "caution": "Some of these results are doubtful; see the notes after them.", "substrate": {"formula": "HfZrO4", "space_group": "P2_1", "lattice_lengths_A": [5.039, 5.06, 5.247], "face": "(001)", "cells_in_the_ending": 1, "outer_planes_before_relaxing": "O, O at 0.5 Å, Hf at 1.0 Å, Hf at 1.4 Å (the cut goes through a plane of O₂, and leaves it partly filled, with O)", "on_the_relaxed_bare_face": "each element's outermost atom lies at a depth of 0.0 Å for O, 0.9 Å for Hf and 3.5 Å for Zr", "hse06_gap_eV": 5.72, "r2scan_rvv10_gap_without_spin_orbit_coupling_eV": 4.6, "spin_orbit_coupling_included": true, "bare_ionisation_energy_eV": 8.74, "bare_electron_affinity_eV": 3.02}, "film": {"formula": "CaMoO4", "space_group": "I4_1/a", "lattice_lengths_A": [5.209, 5.209, 11.305], "face": "(001)", "cells_in_the_ending": 1, "outer_planes_before_relaxing": "O₂, CaMo at 1.0 Å, O₂ at 1.9 Å, O₂ at 2.8 Å", "on_the_relaxed_bare_face": "each element's outermost atom lies at a depth of 0.0 Å for O, 1.0 Å for Mo and 1.0 Å for Ca", "note": "The lattice lengths are the unstrained crystal's, and the bare levels the strained film's.", "hse06_gap_eV": 4.82, "r2scan_rvv10_gap_without_spin_orbit_coupling_eV": 3.75, "spin_orbit_coupling_included": true, "bare_ionisation_energy_eV": 8.55, "bare_electron_affinity_eV": 3.73}, "fit": "1 cell of CaMoO₄(001) on 1 of HfZrO₄(001), with [010] along [100], in 25.5 Å² and 90 atoms; the film is strained by −2.9% and −3.3% in the plane and +2.5% along its normal", "values": {"valence_offset_eV": -0.62, "conduction_offset_eV": -1.52, "work_of_separation_J_per_m2": 2.19, "shortest_distance_across_A": 2.21, "interface_dipole_eV": -0.81, "alignment": "staggered (type II), with the lower conduction edge in CaMoO₄ and the higher valence edge in HfZrO₄"}, "standard_errors": {}, "definitions": {"valence_offset_eV": "The film's valence edge less the substrate's.", "conduction_offset_eV": "The film's conduction edge less the substrate's.", "work_of_separation_J_per_m2": "The energy to part the interface into two relaxed slabs, with the film still strained.", "shortest_distance_across_A": "The shortest distance between an atom of the substrate and one of the film.", "interface_dipole_eV": "How far joining raises the film's levels against the substrate's, from where a common vacuum level puts them."}, "search": ["the learned potential PET-MAD, with D3's dispersion, relaxed 32 placings of 2 pairs of endings, and has a work of separation of 2.13 J/m² for this one", "HfZrO₄ ends, before relaxing and in one cell of its face, in O, O at 0.5 Å, Hf at 1.0 Å, Hf at 1.4 Å (the cut goes through a plane of O₂, and leaves it partly filled, with O)", "CaMoO₄ ends, before relaxing and in one cell of its face, in O₂, CaMo at 1.0 Å, O₂ at 1.9 Å, O₂ at 2.8 Å", "HfZrO₄'s indices are on its ordered cell's axes, and its (001) is the (100) face of its parent ferroelectric hafnia"], "other_endings": ["in the same DFT with HfZrO₄ ending in O, O at 0.5 Å, Zr at 1.1 Å, Zr at 1.4 Å (the cut goes through a plane of O₂, and leaves it partly filled, with O), which ranks 0.09 J/m² behind: valence offset −0.64 eV, conduction offset −1.54 eV, dipole −0.67 eV and work of separation 2.10 J/m², with a bare ionisation energy of 8.58 eV for HfZrO₄ and O–Zr nearest across (its joined cell's furthest atom, of O, moved 0.45 Å)"], "bonding": "shortest distance across 2.21 Å (O–Hf, the film's atom first); contacts within 1.17 times their covalent radii and 0.7 Å of both atoms' shortest: O–Hf 11.8 per nm² at 2.21–2.42 Å, Mo–O 7.8 per nm² at 2.27–2.29 Å, Ca–O 3.9 per nm² at 2.43 Å", "structure": {"cell_A": [[5.039, 0.0, 0.0], [0.0, 5.06, 0.0], [0.0, 0.0, 53.76]], "symbols": "O O Zr Zr O O O O Hf Hf O O O O Zr Zr O O O O Hf Hf O O O O Zr Zr O O O O Hf Hf O O O O Zr Zr O O O O Hf Hf O O O O Ca Mo O O O O Ca Mo O O O O Ca Mo O O O O Ca Mo O O O O Ca Mo O O O O Ca Mo O O O O Ca Mo O O", "substrate_atoms": 48, "positions_from_the_learned_potential_A": [[5.01, 1.25, 6.55], [2.55, 3.94, 6.73], [3.82, 2.53, 7.51], [1.22, 0.05, 7.66], [2.29, 1.61, 8.36], [4.96, 3.79, 8.63], [4.92, 1.27, 9.16], [2.31, 4.19, 9.48], [1.2, 2.53, 10.09], [3.86, 0.02, 10.41], [2.83, 1.75, 10.98], [0.19, 3.79, 11.39], [0.18, 1.27, 11.71], [2.89, 4.36, 12.19], [3.86, 2.51, 12.72], [1.18, 5.04, 13.05], [2.14, 1.83, 13.59], [4.84, 3.78, 14.13], [4.83, 1.25, 14.3], [2.17, 4.34, 14.82], [1.16, 2.52, 15.35], [3.87, 5.05, 15.68], [2.86, 1.8, 16.2], [0.2, 3.78, 16.73], [0.19, 1.25, 16.9], [2.9, 4.36, 17.44], [3.86, 2.51, 17.97], [1.18, 5.04, 18.3], [2.14, 1.83, 18.83], [4.84, 3.78, 19.38], [4.83, 1.25, 19.54], [2.17, 4.34, 20.07], [1.16, 2.52, 20.59], [3.87, 5.05, 20.93], [2.86, 1.8, 21.45], [0.2, 3.79, 21.95], [0.18, 1.26, 22.19], [2.87, 4.32, 22.67], [3.86, 2.52, 23.23], [1.19, 5.04, 23.55], [2.2, 1.75, 24.13], [4.88, 3.8, 24.55], [4.86, 1.26, 24.9], [2.25, 4.22, 25.29], [1.17, 2.54, 25.89], [3.85, 5.05, 26.19], [2.63, 1.57, 26.87], [0.17, 3.82, 27.11], [0.11, 4.18, 47.2], [2.45, 0.84, 47.21], [3.81, 2.5, 46.18], [1.29, 5.03, 46.22], [0.44, 1.24, 45.29], [2.14, 3.77, 45.29], [4.63, 3.8, 44.3], [2.99, 1.21, 44.3], [1.29, 2.51, 43.35], [3.81, 5.04, 43.33], [0.02, 0.77, 42.36], [2.57, 4.23, 42.36], [2.59, 1.69, 41.42], [0.0, 3.31, 41.41], [1.29, 5.04, 40.43], [3.81, 2.51, 40.43], [3.0, 3.74, 39.45], [4.62, 1.28, 39.44], [2.1, 1.28, 38.52], [0.48, 3.74, 38.52], [3.81, 5.04, 37.54], [1.29, 2.51, 37.54], [2.52, 3.31, 36.55], [0.07, 1.69, 36.55], [0.07, 4.22, 35.63], [2.52, 0.78, 35.62], [3.81, 2.51, 34.64], [1.29, 5.04, 34.64], [0.48, 1.21, 33.66], [2.1, 3.81, 33.65], [4.61, 3.75, 32.72], [3.02, 1.27, 32.7], [1.29, 2.51, 31.7], [3.81, 5.03, 31.78], [0.04, 0.71, 30.8], [2.54, 4.29, 30.81], [2.73, 1.77, 29.57], [5.02, 3.19, 29.71], [1.24, 0.01, 28.91], [3.87, 2.58, 28.51], [2.94, 4.04, 27.93], [4.98, 1.35, 27.6]], "relaxed_positions_A": [[5.01, 1.25, 6.55], [2.55, 3.94, 6.73], [3.82, 2.53, 7.51], [1.22, 0.05, 7.66], [2.29, 1.61, 8.36], [4.96, 3.79, 8.63], [4.92, 1.27, 9.16], [2.31, 4.19, 9.48], [1.2, 2.53, 10.09], [3.86, 0.02, 10.41], [2.83, 1.75, 10.98], [0.19, 3.79, 11.39], [0.18, 1.27, 11.71], [2.89, 4.36, 12.19], [3.86, 2.51, 12.72], [1.18, 5.04, 13.05], [2.14, 1.83, 13.59], [4.84, 3.78, 14.13], [4.83, 1.25, 14.3], [2.17, 4.34, 14.82], [1.16, 2.52, 15.35], [3.87, 5.05, 15.68], [2.86, 1.8, 16.2], [0.2, 3.78, 16.73], [0.19, 1.25, 16.9], [2.9, 4.36, 17.44], [3.86, 2.51, 17.97], [1.18, 5.04, 18.3], [2.14, 1.83, 18.83], [4.84, 3.78, 19.38], [4.83, 1.25, 19.54], [2.17, 4.34, 20.07], [1.16, 2.52, 20.59], [3.87, 5.05, 20.93], [2.86, 1.8, 21.45], [0.2, 3.79, 21.96], [0.19, 1.25, 22.18], [2.88, 4.34, 22.67], [3.86, 2.52, 23.23], [1.19, 5.04, 23.55], [2.19, 1.77, 24.12], [4.87, 3.8, 24.56], [4.86, 1.26, 24.89], [2.24, 4.24, 25.3], [1.17, 2.54, 25.88], [3.86, 5.05, 26.19], [2.66, 1.6, 26.85], [0.18, 3.82, 27.11], [0.11, 4.17, 47.18], [2.45, 0.82, 47.19], [3.81, 2.49, 46.15], [1.29, 5.02, 46.2], [0.44, 1.23, 45.27], [2.14, 3.76, 45.27], [4.63, 3.79, 44.28], [2.99, 1.2, 44.28], [1.29, 2.5, 43.33], [3.81, 5.03, 43.31], [0.02, 0.76, 42.34], [2.57, 4.22, 42.34], [2.59, 1.68, 41.4], [0.0, 3.3, 41.39], [1.29, 5.03, 40.41], [3.81, 2.5, 40.41], [3.0, 3.73, 39.43], [4.62, 1.27, 39.42], [2.1, 1.27, 38.5], [0.48, 3.73, 38.5], [3.81, 5.03, 37.51], [1.29, 2.5, 37.52], [2.52, 3.3, 36.53], [0.07, 1.68, 36.53], [0.07, 4.21, 35.61], [2.52, 0.77, 35.6], [3.81, 2.5, 34.62], [1.29, 5.03, 34.62], [0.48, 1.2, 33.63], [2.1, 3.8, 33.63], [4.61, 3.74, 32.72], [3.01, 1.26, 32.7], [1.29, 2.5, 31.68], [3.81, 5.02, 31.79], [0.03, 0.7, 30.8], [2.54, 4.29, 30.81], [2.71, 1.77, 29.55], [5.01, 3.17, 29.71], [1.23, -0.01, 28.92], [3.87, 2.58, 28.5], [2.95, 4.06, 27.94], [4.99, 1.34, 27.6]], "largest_force_eV_per_A": 0.073}, "notes_on_the_results": {"warnings": ["HfZrO₄'s bare levels, and so the dipole, are those of its partly filled plane, and may be far from a real surface's. So may the line-up, where the crystals hardly bond.", "In the slab of CaMoO₄, the elements' potentials have shifted from the bulk's by amounts that differ by 0.33 eV, and their mean places its edges."]}, "run_times": ["structure search with the learned potential PET-MAD and D3 (90 atoms): 230 s on 16 vCPUs (AMD EPYC).", "r²SCAN+rVV10 potentials and edges of a bulk crystal in our DFT code, 2 runs (12 atoms): 6 to 9 s each on 16 vCPUs (AMD EPYC).", "HSE06 band edges of a bulk crystal in our DFT code, 2 runs (12 atoms): 10 to 15 s each on 16 vCPUs (AMD EPYC, Intel Xeon).", "r²SCAN+rVV10 relaxation of a slab in our DFT code, 5 runs (42 to 90 atoms): 39 to 144 s each on 16 vCPUs (AMD EPYC, Intel Xeon).", "r²SCAN+rVV10 single point of a slab in our DFT code, 5 runs (42 to 90 atoms): 23 to 121 s each on 16 vCPUs (AMD EPYC, Intel Xeon)."]}